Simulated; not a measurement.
{"formula": "Ce4TiO4Te4", "space_group": "C2/m", "property": "band gap", "method": {"name": "HSE06, without phonons or spin–orbit coupling", "program": "dft", "known_error": "We have no test on such magnets, and in our tests on 44 magnetic insulators of 3d metals HSE06 missed the measured gap by 0.7 eV on average."}, "notes": ["The least direct gap is taken within one spin.", "Spin–orbit coupling, which is left out, may narrow or close this gap.", "In our tests on 257 tellurides, it took 0.2 eV off the gap in the median, and up to 0.6.", "HSE06 with spin–orbit coupling isn't set up here for magnets.", "Coordinates of k are in the reciprocal axes of the conventional cell.", "The remaining notes are on the crystal's structure and ground state.", "r²SCAN leaves the 4f electron of trivalent Ce at the Fermi level, which can make an insulator a metal. A partly filled 4f shell has several states in r²SCAN, and a calculation can end in one that is up to 0.1 eV per atom above the lowest.", "r²SCAN can give a metal moments that are too large, or that the real one lacks, and can choose the wrong order."], "caution": "The crystal's structure or ground state is in some doubt; see the notes after the results.", "values": {"band_gap_eV": 0.41, "gap_type": "between opposite spins", "valence_top_at": "zone-boundary point k = (1, 0, −0.5)", "conduction_bottom_at": "Γ", "least_direct_gap_eV": 0.49, "least_direct_gap_at": "Γ", "band_gap_with_spin_orbit_eV": null}, "structure": {"cell": {"a": 17.178, "b": 4.014, "c": 10.077, "beta": 118.3}, "sites": [["Ce", "4i", 0.2181, 0, 0.3247], ["Ce", "4i", 0.4667, 0, 0.6694], ["Ti", "2a", 0, 0, 0], ["O", "4i", 0.054, 0, 0.2185], ["O", "4i", 0.3154, 0, 0.5894], ["Te", "4i", 0.1184, 0, 0.6374], ["Te", "4i", 0.3756, 0, 0.9859]], "relaxed_in": "r²SCAN", "starting_structure": "a guess, made by putting other elements into another crystal's structure, and relaxing or resizing it with learned potentials"}, "ground_state": {"method": "r²SCAN", "program": "dft", "energy_above_hull_meV_per_atom": 0, "band_gap_eV": 0.0, "band_gap_with_spin_orbit_eV": 0.0, "magnetic_order": "ferromagnetic", "kind_of_order_is_decided_in_this_method": false}, "notes_on_the_results": {"notes": ["The valence top is in the minority spin, and the conduction bottom in the other.", "The remaining notes are on the crystal's structure and ground state.", "The magnetic order is undecided, since the lowest states are too close to rank with confidence."]}, "run_times": {"this_property": ["HSE06 single point with band energies, 2 runs (13 atoms, 60 k-points, spin-polarised): 38 min (bands at 5 k-points) and 43 min (bands at 10 k-points) on 16 vCPUs (Intel Xeon).", "HSE06 single point with band energies (13 atoms, 60 k-points, bands at 10 k-points, spin-polarised): 15 min on 32 vCPUs (Intel Xeon).", "PBEsol+U single point, 2 runs (13 atoms, 12 k-points, spin-polarised): 36 s to 8.8 min each on 4 vCPUs (Intel Xeon).", "PBEsol+U search for the lowest filling of the orbitals (13 atoms, 12 k-points, spin-polarised, light settings): 10 min on 4 vCPUs (Intel Xeon).", "Together these used 31 vCPU-hours."]}}